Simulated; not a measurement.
{"material": "Pa-3 MgSe₂(110) on Fd-3m La₂Zr₂O₇(110)", "family": "junctions of semiconductors and insulators", "design": {"substrate": "La2Zr2O7", "film": "MgSe2", "fit": 1}, "method": "One abrupt interface between two stoichiometric slabs in vacuum, at 0 K, with the film strained to the substrate. Indices are on the axes of each space group's standard setting. Each crystal was relaxed beforehand in r²SCAN+rVV10 in VASP. The learned potential PET-MAD ranked its faces and endings, and with D3 chose the arrangement, and but for magnetic metals and some other magnets set the film's thinning and inner displacements and each slab's far face, which DFT holds as they are. r²SCAN+rVV10 in our DFT code (PAW, 480 eV, dipole correction) relaxed up to 6 Å on each side of the interface, and the same atoms of each slab alone, for up to three pairs of endings. The values are those of the pair with the highest work of separation less the cost of its two cuts, which is the potential's less what the bare slabs gain in DFT. Band edges are those of the unstrained bulk crystals in HSE06, plus any spin–orbit shift from r²SCAN in VASP, lined up by the atoms' potentials in each slab's middle, and followed to the interface along any field there.", "check_against_measurements": {"summary": "The valence offsets were compared with published measurements on 103 pairs, whatever face was measured, and the conduction offsets on 40, many of them derived from measured gaps. They were 0.91 and 0.93 eV off (root mean square). Half of the valence offsets were within 0.38 eV, but 19 missed by over 1 eV, and the worst by 3.9 eV. Sorted afterwards, those with a face that is said to be made neutral by a partly filled plane, or with a warning of a field, did no better than predicting no change, and those with a gap of over 6 eV were about 1.2 eV off. The work and the dipole are unchecked. About a fifth of the library was added after this comparison: most of its magnets, ordered alloys and semimetals, every crystal of over 24 atoms, and those with Pr, Nd or a noble gas.", "properties": {"valence offset": {"bar": "missed, with a mean error in a change of 0.92 eV, against a bar of 0.35 and 1.76 for predicting no change", "least_change_taken_as_resolved": "0.95 eV"}, "conduction offset": {"bar": "missed, with a mean error in a change of 0.70 eV, against a bar of 0.35 and 1.42 for predicting no change", "least_change_taken_as_resolved": "0.95 eV"}}}, "known_limit": "Our DFT code often warns that a k-mesh, which is shifted off Γ, lacks the crystal's symmetry. For 107 bulk crystals with that warning, the HSE06 gaps were within 0.1 eV of VASP's. Its effect on the slabs is untested.", "warnings": ["Nothing tests how far the two crystals would react in time, or whether this interface could be grown. Other faces, endings or oxygen contents can give very different values."], "caution": "Some of these results are doubtful; see the notes after them.", "substrate": {"formula": "La2Zr2O7", "space_group": "Fd-3m", "lattice_lengths_A": [10.784, 10.784, 10.784], "face": "(110)", "cells_in_the_ending": 1, "outer_planes_before_relaxing": "O₂, LaZr at 0.3 Å, O₂ at 0.7 Å, La₂Zr₂O₆ at 2.2 Å (the cut goes through a plane of O₄, and leaves it partly filled, with O₂)", "on_the_relaxed_bare_face": "each element's outermost atom lies at a depth of 0.0 Å for O, 0.2 Å for La and 0.3 Å for Zr", "hse06_gap_eV": 5.55, "r2scan_rvv10_gap_without_spin_orbit_coupling_eV": 4.49, "spin_orbit_coupling_included": true, "bare_ionisation_energy_eV": 6.64, "bare_electron_affinity_eV": 1.1}, "film": {"formula": "MgSe2", "space_group": "Pa-3", "lattice_lengths_A": [6.441, 6.441, 6.441], "face": "(110)", "cells_in_the_ending": 1, "outer_planes_before_relaxing": "Se, Mg₂Se₂ at 1.0 Å, Se at 1.9 Å, Se at 2.3 Å", "on_the_relaxed_bare_face": "each element's outermost atom lies at a depth of 0.0 Å for Se and 1.4 Å for Mg", "note": "The lattice lengths are the unstrained crystal's, and the bare levels the strained film's.", "hse06_gap_eV": 2.67, "r2scan_rvv10_gap_without_spin_orbit_coupling_eV": 2.09, "spin_orbit_coupling_included": true, "bare_ionisation_energy_eV": 6.06, "bare_electron_affinity_eV": 3.39}, "fit": "3 cells of MgSe₂(110) on 2 of La₂Zr₂O₇(110), with [1-11] along [001], in 164.5 Å² and 364 atoms; the film is strained by −3.3% and −3.3% in the plane and +2.6% along its normal", "values": {"valence_offset_eV": 1.72, "conduction_offset_eV": -1.16, "work_of_separation_J_per_m2": 0.58, "shortest_distance_across_A": 1.94, "interface_dipole_eV": 1.13, "alignment": "straddling (type I), with the lower conduction edge in MgSe₂ and the higher valence edge in MgSe₂"}, "standard_errors": {}, "definitions": {"valence_offset_eV": "The film's valence edge less the substrate's.", "conduction_offset_eV": "The film's conduction edge less the substrate's.", "work_of_separation_J_per_m2": "The energy to part the interface into two relaxed slabs, with the film still strained.", "shortest_distance_across_A": "The shortest distance between an atom of the substrate and one of the film.", "interface_dipole_eV": "How far joining raises the film's levels against the substrate's, from where a common vacuum level puts them."}, "search": ["the learned potential PET-MAD, with D3's dispersion, relaxed 32 placings, and has a work of separation of 0.61 J/m² for this one", "La₂Zr₂O₇ ends, before relaxing and in one cell of its face, in O₂, LaZr at 0.3 Å, O₂ at 0.7 Å, La₂Zr₂O₆ at 2.2 Å (the cut goes through a plane of O₄, and leaves it partly filled, with O₂)", "MgSe₂ ends, before relaxing and in one cell of its face, in Se, Mg₂Se₂ at 1.0 Å, Se at 1.9 Å, Se at 2.3 Å"], "other_endings": [], "bonding": "shortest distance across 1.94 Å (Mg–O, the film's atom first); contacts within 1.17 times their covalent radii and 0.7 Å of both atoms' shortest: Mg–O 1.8 per nm² at 1.94–2.04 Å, Se–O 0.6 per nm² at 2.01 Å, Se–La 1.8 per nm² at 2.96–3.53 Å, Se–Zr 1.2 per nm² at 2.97–3.17 Å, Mg–La 0.6 per nm² at 3.63 Å", "structure": {"cell_A": [[0.0, 10.784, 0.0], [-15.25, 0.0, 0.0], [0.0, 0.0, 53.76]], "symbols": "O O La Zr O O La La Zr Zr O O O O O O O O O O La La Zr Zr O O O O La La Zr Zr O O O O O O O O O O La La Zr Zr O O O O La La Zr Zr O O O O O O O O O O La La Zr Zr O O O O La La Zr Zr O O O O O O O O O O La La Zr Zr O O O O La La Zr Zr O O O O O O O O La Zr O O O O La Zr O O La La Zr Zr O O O O O O O O O O La La Zr Zr O O O O La La Zr Zr O O O O O O O O O O La La Zr Zr O O O O La La Zr Zr O O O O O O O O O O La La Zr Zr O O O O La La Zr Zr O O O O O O O O O O La La Zr Zr O O O O La La Zr Zr O O O O O O O O La Zr O O Se Mg Mg Se Se Se Se Mg Mg Se Se Se Se Mg Mg Se Se Se Se Mg Mg Se Se Se Se Mg Mg Se Se Se Se Mg Mg Se Se Se Se Mg Mg Se Se Se Se Mg Mg Se Se Se Se Mg Mg Se Se Se Se Mg Mg Se Se Se Se Mg Mg Se Se Se Se Mg Mg Se Se Se Se Mg Mg Se Se Se Se Mg Mg Se Se Se Se Mg Mg Se Se Se Se Mg Mg Se Se Se Se Mg Mg Se Se Se Se Mg Mg Se Se Se Se Mg Mg Se Se Se Se Mg Mg Se Se Se Se Mg Mg Se Se Se Se Mg Mg Se Se Se Se Mg Mg Se Se Se Se Mg Mg Se Se Se", "substrate_atoms": 220, "positions_from_the_learned_potential_A": [[-1.7, 8.13, 7.35], [-5.93, 8.14, 7.35], [-3.82, 9.62, 7.58], [-7.63, 9.26, 7.67], [-6.13, 0.01, 7.9], [-1.49, 0.01, 7.9], [-5.7, 6.74, 9.35], [-1.93, 6.74, 9.35], [-5.82, 1.2, 9.52], [-1.81, 1.2, 9.52], [-3.82, 8.34, 9.39], [-7.63, 5.55, 9.5], [-7.63, 2.13, 9.44], [-3.81, 0.68, 9.22], [-7.62, 8.57, 9.51], [-3.81, 5.23, 9.43], [-6.03, 10.75, 11.04], [-5.37, 2.71, 10.89], [-2.26, 2.71, 10.89], [-1.6, 10.75, 11.04], [-7.63, 4.05, 11.19], [-3.81, 9.31, 11.43], [-7.63, 9.36, 11.42], [-3.81, 4.12, 11.2], [-1.6, 8.11, 11.68], [-2.24, 5.39, 11.71], [-5.38, 5.39, 11.7], [-6.03, 8.11, 11.68], [-1.91, 1.35, 13.24], [-5.72, 1.35, 13.24], [-1.91, 6.74, 13.24], [-5.72, 6.74, 13.24], [-7.63, 2.7, 13.24], [-3.81, 0.0, 13.24], [-3.81, 7.63, 13.24], [-7.63, 5.85, 13.24], [-3.81, 3.16, 13.24], [-7.63, 10.32, 13.24], [-2.23, 5.39, 14.82], [-1.58, 8.09, 14.82], [-6.05, 8.09, 14.82], [-5.39, 5.39, 14.82], [-3.81, 9.44, 15.14], [-7.63, 4.04, 15.14], [-3.81, 4.04, 15.14], [-7.63, 9.44, 15.14], [-5.39, 2.7, 15.47], [-6.05, 0.0, 15.47], [-1.58, 0.0, 15.47], [-2.23, 2.7, 15.47], [-5.72, 6.74, 17.05], [-1.91, 6.74, 17.05], [-5.72, 1.35, 17.05], [-1.91, 1.35, 17.05], [-3.81, 8.09, 17.05], [-7.63, 5.39, 17.05], [-7.63, 2.23, 17.05], [-3.81, 0.46, 17.05], [-7.63, 8.55, 17.05], [-3.81, 4.93, 17.05], [-6.05, 0.0, 18.63], [-5.39, 2.7, 18.63], [-2.23, 2.7, 18.63], [-1.58, 0.0, 18.63], [-7.63, 4.04, 18.96], [-3.81, 9.44, 18.96], [-7.63, 9.44, 18.96], [-3.81, 4.04, 18.96], [-1.58, 8.09, 19.28], [-2.23, 5.39, 19.28], [-5.39, 5.39, 19.28], [-6.05, 8.09, 19.28], [-1.91, 1.35, 20.86], [-5.72, 1.35, 20.86], [-1.91, 6.74, 20.86], [-5.72, 6.74, 20.86], [-7.63, 2.7, 20.86], [-3.81, 0.0, 20.86], [-3.81, 7.63, 20.86], [-7.63, 5.85, 20.86], [-3.81, 3.16, 20.86], [-7.63, 10.32, 20.86], [-2.23, 5.43, 22.44], [-1.62, 8.1, 22.47], [-6.05, 8.21, 22.26], [-5.34, 5.36, 22.33], [-3.9, 9.21, 22.72], [-7.54, 4.14, 22.88], [-3.82, 4.14, 22.89], [-7.61, 9.38, 22.77], [-5.38, 2.74, 23.17], [-5.96, 0.01, 23.11], [-1.69, 0.01, 23.03], [-2.21, 2.73, 23.11], [-5.65, 6.57, 25.49], [-1.91, 6.65, 24.75], [-5.81, 1.32, 24.6], [-1.83, 1.3, 24.53], [-3.87, 8.29, 24.94], [-7.5, 5.56, 24.69], [-7.62, 2.19, 24.66], [-3.8, 1.15, 25.17], [-7.47, 8.56, 24.66], [-3.8, 5.17, 24.71], [-6.02, 10.57, 25.99], [-1.56, 10.51, 25.87], [-3.79, 9.94, 26.58], [-15.12, 9.36, 26.36], [-0.52, 7.11, 26.81], [-6.46, 8.01, 27.31], [-9.32, 8.13, 7.35], [-13.55, 8.14, 7.35], [-11.44, 9.62, 7.58], [-0.0, 9.26, 7.67], [-13.76, 0.01, 7.9], [-9.12, 0.01, 7.9], [-13.32, 6.74, 9.35], [-9.55, 6.74, 9.35], [-13.44, 1.2, 9.52], [-9.44, 1.2, 9.52], [-11.44, 8.34, 9.39], [-15.25, 5.55, 9.5], [-15.25, 2.13, 9.44], [-11.44, 0.68, 9.22], [-15.25, 8.57, 9.51], [-11.44, 5.23, 9.43], [-13.65, 10.75, 11.04], [-13.0, 2.71, 10.89], [-9.88, 2.71, 10.89], [-9.22, 10.75, 11.04], [-0.0, 4.05, 11.19], [-11.44, 9.31, 11.43], [-0.0, 9.36, 11.42], [-11.44, 4.12, 11.2], [-9.22, 8.11, 11.68], [-9.87, 5.39, 11.71], [-13.01, 5.39, 11.7], [-13.65, 8.11, 11.68], [-9.53, 1.35, 13.24], [-13.34, 1.35, 13.24], [-9.53, 6.74, 13.24], [-13.34, 6.74, 13.24], [-15.25, 2.7, 13.24], [-11.44, 0.0, 13.24], [-11.44, 7.63, 13.24], [-15.25, 5.85, 13.24], [-11.44, 3.16, 13.24], [-15.25, 10.32, 13.24], [-9.86, 5.39, 14.82], [-9.2, 8.09, 14.82], [-13.67, 8.09, 14.82], [-13.02, 5.39, 14.82], [-11.44, 9.44, 15.14], [-15.25, 4.04, 15.14], [-11.44, 4.04, 15.14], [-15.25, 9.44, 15.14], [-13.02, 2.7, 15.47], [-13.67, 0.0, 15.47], [-9.2, 0.0, 15.47], [-9.86, 2.7, 15.47], [-13.34, 6.74, 17.05], [-9.53, 6.74, 17.05], [-13.34, 1.35, 17.05], [-9.53, 1.35, 17.05], [-11.44, 8.09, 17.05], [-15.25, 5.39, 17.05], [-15.25, 2.23, 17.05], [-11.44, 0.46, 17.05], [-15.25, 8.55, 17.05], [-11.44, 4.93, 17.05], [-13.67, 0.0, 18.63], [-13.02, 2.7, 18.63], [-9.86, 2.7, 18.63], [-9.2, 0.0, 18.63], [-15.25, 4.04, 18.96], [-11.44, 9.44, 18.96], [-15.25, 9.44, 18.96], [-11.44, 4.04, 18.96], [-9.2, 8.09, 19.28], [-9.86, 5.39, 19.28], [-13.02, 5.39, 19.28], [-13.67, 8.09, 19.28], [-9.53, 1.35, 20.86], [-13.34, 1.35, 20.86], [-9.53, 6.74, 20.86], [-13.34, 6.74, 20.86], [-15.25, 2.7, 20.86], [-11.44, 0.0, 20.86], [-11.44, 7.63, 20.86], [-15.25, 5.85, 20.86], [-11.44, 3.16, 20.86], [-15.25, 10.32, 20.86], [-9.87, 5.42, 22.41], [-9.21, 8.11, 22.46], [-13.72, 8.22, 22.23], [-12.97, 5.43, 22.41], [-11.52, 9.25, 22.66], [-15.22, 4.1, 22.83], [-11.43, 4.13, 22.87], [-0.04, 9.39, 22.71], [-13.05, 2.75, 23.15], [-13.67, 0.01, 23.11], [-9.28, 10.77, 23.05], [-9.82, 2.76, 23.09], [-13.26, 6.53, 25.14], [-9.52, 6.72, 24.68], [-13.44, 1.31, 24.58], [-9.47, 1.31, 24.5], [-11.59, 8.16, 24.64], [-15.21, 5.52, 24.54], [-0.03, 2.18, 24.73], [-11.46, 0.97, 24.94], [-15.11, 8.53, 24.6], [-11.39, 5.1, 24.69], [-13.73, 0.01, 26.15], [-9.19, 0.02, 26.02], [-11.34, 9.64, 26.43], [-7.79, 9.36, 26.49], [-9.44, 8.14, 26.49], [-13.44, 8.25, 27.02], [-5.49, 8.67, 46.41], [-1.17, 0.33, 45.0], [-3.7, 7.48, 45.05], [-3.69, 0.86, 45.5], [-13.91, 10.44, 45.4], [-1.58, 6.02, 44.56], [-5.51, 6.12, 43.9], [-15.06, 7.45, 43.13], [-2.51, 3.9, 43.08], [-1.29, 9.6, 42.93], [-3.51, 8.83, 42.87], [-4.41, 5.26, 41.96], [-3.13, 1.67, 41.64], [-3.69, 7.44, 40.65], [-1.15, 0.25, 40.65], [-6.27, 8.06, 40.66], [-1.11, 6.82, 40.65], [-14.42, 9.63, 39.68], [-2.98, 9.63, 39.29], [-2.42, 3.84, 38.32], [-15.13, 7.44, 38.32], [-3.86, 6.07, 38.31], [-0.98, 1.62, 38.32], [-1.86, 8.85, 37.35], [-5.67, 8.84, 36.95], [-1.15, 0.25, 35.98], [-3.69, 7.44, 35.98], [-3.73, 0.87, 35.98], [-13.82, 10.42, 35.98], [-1.71, 6.04, 35.01], [-5.52, 6.04, 34.61], [-15.16, 7.43, 33.64], [-2.45, 3.87, 33.69], [-1.33, 9.7, 33.61], [-3.5, 8.77, 33.62], [-4.42, 5.28, 32.64], [-3.12, 1.67, 32.35], [-3.56, 7.47, 31.18], [-1.26, 0.26, 31.18], [-6.17, 8.01, 31.36], [-0.99, 6.82, 31.27], [-14.55, 9.44, 30.36], [-3.12, 9.7, 29.75], [-2.34, 3.88, 29.24], [-14.5, 7.32, 28.42], [-3.78, 6.01, 28.58], [-0.99, 1.64, 28.81], [-1.7, 8.22, 28.07], [-10.57, 1.48, 46.41], [-6.26, 3.92, 45.0], [-8.78, 0.29, 45.05], [-8.77, 4.46, 45.5], [-3.75, 3.25, 45.4], [-6.67, 9.61, 44.56], [-10.6, 9.71, 43.9], [-4.89, 0.26, 43.13], [-7.59, 7.49, 43.08], [-6.37, 2.41, 42.93], [-8.59, 1.64, 42.87], [-9.5, 8.86, 41.96], [-8.22, 5.27, 41.64], [-8.77, 0.25, 40.65], [-6.23, 3.85, 40.65], [-11.35, 0.87, 40.66], [-6.19, 10.42, 40.65], [-4.25, 2.44, 39.68], [-8.06, 2.44, 39.29], [-7.5, 7.44, 38.32], [-4.96, 0.25, 38.32], [-8.94, 9.67, 38.31], [-6.06, 5.21, 38.32], [-6.94, 1.66, 37.35], [-10.75, 1.65, 36.95], [-6.23, 3.85, 35.98], [-8.77, 0.25, 35.98], [-8.81, 4.47, 35.98], [-3.65, 3.23, 35.98], [-6.79, 9.63, 35.01], [-10.61, 9.63, 34.61], [-4.91, 0.24, 33.75], [-7.51, 7.44, 33.66], [-6.4, 2.49, 33.59], [-8.61, 1.66, 33.68], [-9.51, 8.85, 32.67], [-8.22, 5.26, 32.27], [-8.78, 0.33, 31.36], [-6.29, 3.92, 31.22], [-11.3, 0.93, 31.47], [-6.32, 10.35, 31.65], [-4.21, 2.61, 30.45], [-7.99, 2.35, 29.75], [-7.15, 7.32, 28.99], [-5.14, 0.43, 29.64], [-8.92, 9.64, 29.21], [-5.94, 4.94, 28.7], [-6.81, 1.2, 27.91], [-0.4, 5.08, 46.41], [-11.34, 7.52, 45.0], [-13.86, 3.89, 45.05], [-13.86, 8.05, 45.5], [-8.83, 6.85, 45.4], [-11.75, 2.42, 44.56], [-0.43, 2.52, 43.9], [-9.97, 3.86, 43.13], [-12.68, 0.3, 43.08], [-11.45, 6.01, 42.93], [-13.68, 5.23, 42.87], [-14.58, 1.67, 41.96], [-13.3, 8.86, 41.64], [-13.86, 3.85, 40.65], [-11.31, 7.44, 40.65], [-1.19, 4.47, 40.66], [-11.28, 3.23, 40.65], [-9.33, 6.04, 39.68], [-13.15, 6.04, 39.29], [-12.58, 0.25, 38.32], [-10.05, 3.85, 38.32], [-14.03, 2.48, 38.31], [-11.14, 8.81, 38.32], [-12.02, 5.25, 37.35], [-0.59, 5.25, 36.95], [-11.32, 7.44, 35.98], [-13.86, 3.85, 35.98], [-13.9, 8.06, 35.98], [-8.74, 6.82, 35.98], [-11.87, 2.44, 35.01], [-0.44, 2.44, 34.61], [-10.03, 3.88, 33.72], [-12.64, 0.25, 33.7], [-11.5, 6.07, 33.65], [-13.69, 5.18, 33.62], [-14.62, 1.62, 32.65], [-13.32, 8.83, 32.31], [-13.89, 3.76, 31.2], [-11.34, 7.38, 31.35], [-1.14, 4.47, 31.41], [-11.31, 3.28, 31.46], [-9.23, 6.12, 30.29], [-12.97, 5.85, 29.79], [-12.86, 0.37, 29.57], [-10.03, 3.91, 29.31], [-14.01, 2.51, 28.75], [-11.21, 9.01, 29.29], [-11.8, 5.08, 27.82]], "relaxed_positions_A": [[-1.7, 8.13, 7.35], [-5.93, 8.14, 7.35], [-3.82, 9.62, 7.58], [-7.63, 9.26, 7.67], [-6.13, 0.01, 7.9], [-1.49, 0.01, 7.9], [-5.7, 6.74, 9.35], [-1.93, 6.74, 9.35], [-5.82, 1.2, 9.52], [-1.81, 1.2, 9.52], [-3.82, 8.34, 9.39], [-7.63, 5.55, 9.5], [-7.63, 2.13, 9.44], [-3.81, 0.68, 9.22], [-7.62, 8.57, 9.51], [-3.81, 5.23, 9.43], [-6.03, 10.75, 11.04], [-5.37, 2.71, 10.89], [-2.26, 2.71, 10.89], [-1.6, 10.75, 11.04], [-7.63, 4.05, 11.19], [-3.81, 9.31, 11.43], [-7.63, 9.36, 11.42], [-3.81, 4.12, 11.2], [-1.6, 8.11, 11.68], [-2.24, 5.39, 11.71], [-5.38, 5.39, 11.7], [-6.03, 8.11, 11.68], [-1.91, 1.35, 13.24], [-5.72, 1.35, 13.24], [-1.91, 6.74, 13.24], [-5.72, 6.74, 13.24], [-7.63, 2.7, 13.24], [-3.81, 0.0, 13.24], [-3.81, 7.63, 13.24], [-7.63, 5.85, 13.24], [-3.81, 3.16, 13.24], [-7.63, 10.32, 13.24], [-2.23, 5.39, 14.82], [-1.58, 8.09, 14.82], [-6.05, 8.09, 14.82], [-5.39, 5.39, 14.82], [-3.81, 9.44, 15.14], [-7.63, 4.04, 15.14], [-3.81, 4.04, 15.14], [-7.63, 9.44, 15.14], [-5.39, 2.7, 15.47], [-6.05, 0.0, 15.47], [-1.58, 0.0, 15.47], [-2.23, 2.7, 15.47], [-5.72, 6.74, 17.05], [-1.91, 6.74, 17.05], [-5.72, 1.35, 17.05], [-1.91, 1.35, 17.05], [-3.81, 8.09, 17.05], [-7.63, 5.39, 17.05], [-7.63, 2.23, 17.05], [-3.81, 0.46, 17.05], [-7.63, 8.55, 17.05], [-3.81, 4.93, 17.05], [-6.05, 0.0, 18.63], [-5.39, 2.7, 18.63], [-2.23, 2.7, 18.63], [-1.58, 0.0, 18.63], [-7.63, 4.04, 18.96], [-3.81, 9.44, 18.96], [-7.63, 9.44, 18.96], [-3.81, 4.04, 18.96], [-1.58, 8.09, 19.28], [-2.23, 5.39, 19.28], [-5.39, 5.39, 19.28], [-6.05, 8.09, 19.28], [-1.91, 1.35, 20.86], [-5.72, 1.35, 20.86], [-1.91, 6.74, 20.86], [-5.72, 6.74, 20.86], [-7.63, 2.7, 20.86], [-3.81, 0.0, 20.86], [-3.81, 7.63, 20.86], [-7.63, 5.85, 20.86], [-3.81, 3.16, 20.86], [-7.63, 10.32, 20.86], [-2.23, 5.42, 22.45], [-1.62, 8.09, 22.48], [-6.04, 8.18, 22.31], [-5.36, 5.37, 22.35], [-3.88, 9.23, 22.71], [-7.55, 4.13, 22.86], [-3.82, 4.13, 22.88], [-7.6, 9.38, 22.75], [-5.39, 2.74, 23.16], [-5.96, 0.01, 23.11], [-1.7, -0.01, 23.04], [-2.22, 2.73, 23.12], [-5.68, 6.62, 25.35], [-1.91, 6.66, 24.72], [-5.81, 1.33, 24.6], [-1.84, 1.3, 24.54], [-3.86, 8.31, 24.94], [-7.52, 5.55, 24.68], [-7.62, 2.19, 24.68], [-3.8, 1.16, 25.19], [-7.47, 8.55, 24.66], [-3.82, 5.19, 24.7], [-6.04, 10.6, 26.01], [-1.57, 10.5, 25.88], [-3.81, 9.93, 26.58], [-15.13, 9.37, 26.36], [-0.55, 7.13, 26.85], [-6.43, 8.04, 27.32], [-9.32, 8.13, 7.35], [-13.55, 8.14, 7.35], [-11.44, 9.62, 7.58], [-0.0, 9.26, 7.67], [-13.76, 0.01, 7.9], [-9.12, 0.01, 7.9], [-13.32, 6.74, 9.35], [-9.55, 6.74, 9.35], [-13.44, 1.2, 9.52], [-9.44, 1.2, 9.52], [-11.44, 8.34, 9.39], [-15.25, 5.55, 9.5], [-15.25, 2.13, 9.44], [-11.44, 0.68, 9.22], [-15.25, 8.57, 9.51], [-11.44, 5.23, 9.43], [-13.65, 10.75, 11.04], [-13.0, 2.71, 10.89], [-9.88, 2.71, 10.89], [-9.22, 10.75, 11.04], [-0.0, 4.05, 11.19], [-11.44, 9.31, 11.43], [-0.0, 9.36, 11.42], [-11.44, 4.12, 11.2], [-9.22, 8.11, 11.68], [-9.87, 5.39, 11.71], [-13.01, 5.39, 11.7], [-13.65, 8.11, 11.68], [-9.53, 1.35, 13.24], [-13.34, 1.35, 13.24], [-9.53, 6.74, 13.24], [-13.34, 6.74, 13.24], [-15.25, 2.7, 13.24], [-11.44, 0.0, 13.24], [-11.44, 7.63, 13.24], [-15.25, 5.85, 13.24], [-11.44, 3.16, 13.24], [-15.25, 10.32, 13.24], [-9.86, 5.39, 14.82], [-9.2, 8.09, 14.82], [-13.67, 8.09, 14.82], [-13.02, 5.39, 14.82], [-11.44, 9.44, 15.14], [-15.25, 4.04, 15.14], [-11.44, 4.04, 15.14], [-15.25, 9.44, 15.14], [-13.02, 2.7, 15.47], [-13.67, 0.0, 15.47], [-9.2, 0.0, 15.47], [-9.86, 2.7, 15.47], [-13.34, 6.74, 17.05], [-9.53, 6.74, 17.05], [-13.34, 1.35, 17.05], [-9.53, 1.35, 17.05], [-11.44, 8.09, 17.05], [-15.25, 5.39, 17.05], [-15.25, 2.23, 17.05], [-11.44, 0.46, 17.05], [-15.25, 8.55, 17.05], [-11.44, 4.93, 17.05], [-13.67, 0.0, 18.63], [-13.02, 2.7, 18.63], [-9.86, 2.7, 18.63], [-9.2, 0.0, 18.63], [-15.25, 4.04, 18.96], [-11.44, 9.44, 18.96], [-15.25, 9.44, 18.96], [-11.44, 4.04, 18.96], [-9.2, 8.09, 19.28], [-9.86, 5.39, 19.28], [-13.02, 5.39, 19.28], [-13.67, 8.09, 19.28], [-9.53, 1.35, 20.86], [-13.34, 1.35, 20.86], [-9.53, 6.74, 20.86], [-13.34, 6.74, 20.86], [-15.25, 2.7, 20.86], [-11.44, 0.0, 20.86], [-11.44, 7.63, 20.86], [-15.25, 5.85, 20.86], [-11.44, 3.16, 20.86], [-15.25, 10.32, 20.86], [-9.86, 5.41, 22.41], [-9.2, 8.1, 22.46], [-13.72, 8.2, 22.28], [-12.99, 5.44, 22.45], [-11.5, 9.27, 22.65], [-15.24, 4.09, 22.83], [-11.43, 4.12, 22.86], [-0.03, 9.39, 22.7], [-13.05, 2.75, 23.15], [-13.68, 0.0, 23.11], [-9.25, 10.76, 23.06], [-9.83, 2.75, 23.1], [-13.27, 6.54, 25.01], [-9.53, 6.72, 24.65], [-13.44, 1.3, 24.57], [-9.47, 1.3, 24.51], [-11.57, 8.17, 24.63], [-15.23, 5.5, 24.56], [-0.04, 2.17, 24.74], [-11.46, 0.89, 24.9], [-15.13, 8.54, 24.6], [-11.39, 5.09, 24.69], [-13.74, 0.01, 26.18], [-9.19, 0.03, 26.07], [-11.35, 9.61, 26.43], [-7.8, 9.35, 26.49], [-9.44, 8.13, 26.5], [-13.43, 8.24, 27.0], [-5.49, 8.67, 46.51], [-1.18, 0.32, 45.1], [-3.7, 7.48, 45.15], [-3.7, 0.85, 45.59], [-13.92, 10.44, 45.5], [-1.59, 6.01, 44.66], [-5.52, 6.11, 43.99], [-15.06, 7.45, 43.23], [-2.52, 3.89, 43.17], [-1.29, 9.6, 43.02], [-3.52, 8.82, 42.97], [-4.42, 5.25, 42.06], [-3.14, 1.67, 41.74], [-3.7, 7.44, 40.75], [-1.15, 0.25, 40.75], [-6.28, 8.05, 40.75], [-1.12, 6.82, 40.75], [-14.42, 9.63, 39.78], [-2.99, 9.62, 39.38], [-2.42, 3.84, 38.42], [-15.14, 7.43, 38.42], [-3.87, 6.06, 38.41], [-0.98, 1.61, 38.42], [-1.86, 8.84, 37.45], [-5.68, 8.84, 37.04], [-1.16, 0.25, 36.08], [-3.7, 7.43, 36.08], [-3.73, 0.86, 36.08], [-13.83, 10.41, 36.08], [-1.71, 6.03, 35.11], [-5.53, 6.03, 34.71], [-15.16, 7.43, 33.72], [-2.46, 3.86, 33.78], [-1.34, 9.7, 33.69], [-3.51, 8.77, 33.71], [-4.43, 5.27, 32.74], [-3.13, 1.67, 32.43], [-3.57, 7.47, 31.24], [-1.28, 0.25, 31.24], [-6.19, 8.01, 31.42], [-0.99, 6.81, 31.34], [-14.58, 9.4, 30.41], [-3.15, 9.71, 29.79], [-2.35, 3.87, 29.34], [-14.45, 7.28, 28.37], [-3.77, 6.01, 28.7], [-1.01, 1.64, 28.88], [-1.69, 8.21, 28.11], [-10.58, 1.48, 46.51], [-6.26, 3.92, 45.1], [-8.79, 0.29, 45.15], [-8.78, 4.45, 45.59], [-3.75, 3.25, 45.5], [-6.67, 9.6, 44.66], [-10.6, 9.7, 43.99], [-4.9, 0.26, 43.23], [-7.6, 7.48, 43.17], [-6.38, 2.41, 43.02], [-8.6, 1.63, 42.97], [-9.5, 8.85, 42.06], [-8.22, 5.26, 41.74], [-8.78, 0.25, 40.75], [-6.24, 3.84, 40.75], [-11.36, 0.86, 40.75], [-6.2, 10.41, 40.75], [-4.26, 2.44, 39.78], [-8.07, 2.44, 39.38], [-7.51, 7.43, 38.42], [-4.97, 0.25, 38.42], [-8.95, 9.66, 38.41], [-6.07, 5.21, 38.42], [-6.95, 1.65, 37.45], [-10.76, 1.65, 37.04], [-6.24, 3.84, 36.08], [-8.78, 0.25, 36.08], [-8.82, 4.46, 36.08], [-3.66, 3.22, 36.08], [-6.8, 9.63, 35.11], [-10.61, 9.62, 34.71], [-4.92, 0.24, 33.83], [-7.52, 7.43, 33.74], [-6.41, 2.49, 33.68], [-8.61, 1.64, 33.76], [-9.52, 8.85, 32.77], [-8.23, 5.26, 32.35], [-8.8, 0.31, 31.41], [-6.31, 3.92, 31.3], [-11.32, 0.92, 31.54], [-6.32, 10.34, 31.73], [-4.24, 2.59, 30.55], [-8.01, 2.35, 29.82], [-7.12, 7.35, 29.0], [-5.19, 0.42, 29.69], [-8.91, 9.64, 29.23], [-5.95, 4.96, 28.8], [-6.84, 1.21, 27.96], [-0.41, 5.07, 46.51], [-11.35, 7.51, 45.1], [-13.87, 3.88, 45.15], [-13.86, 8.04, 45.59], [-8.84, 6.84, 45.5], [-11.76, 2.42, 44.66], [-0.44, 2.52, 43.99], [-9.98, 3.85, 43.23], [-12.68, 0.29, 43.17], [-11.46, 6.0, 43.02], [-13.68, 5.23, 42.97], [-14.59, 1.66, 42.06], [-13.31, 8.86, 41.74], [-13.86, 3.84, 40.75], [-11.32, 7.43, 40.75], [-1.19, 4.46, 40.75], [-11.28, 3.22, 40.75], [-9.34, 6.03, 39.78], [-13.15, 6.03, 39.38], [-12.59, 0.24, 38.42], [-10.05, 3.84, 38.42], [-14.03, 2.47, 38.41], [-11.15, 8.8, 38.42], [-12.03, 5.25, 37.45], [-0.59, 5.24, 37.04], [-11.32, 7.44, 36.08], [-13.86, 3.84, 36.08], [-13.9, 8.05, 36.08], [-8.74, 6.82, 36.08], [-11.88, 2.44, 35.11], [-0.45, 2.44, 34.71], [-10.04, 3.87, 33.79], [-12.64, 0.24, 33.78], [-11.51, 6.07, 33.74], [-13.69, 5.18, 33.7], [-14.63, 1.61, 32.75], [-13.33, 8.83, 32.36], [-13.89, 3.75, 31.27], [-11.34, 7.39, 31.42], [-1.14, 4.46, 31.51], [-11.31, 3.27, 31.52], [-9.23, 6.15, 30.38], [-12.98, 5.84, 29.84], [-12.87, 0.32, 29.63], [-10.04, 3.94, 29.35], [-14.02, 2.49, 28.83], [-11.19, 8.98, 29.33], [-11.83, 5.06, 27.86]], "largest_force_eV_per_A": 0.024}, "notes_on_the_results": {"warnings": ["La₂Zr₂O₇'s bare levels, and so the dipole, are those of its partly filled plane, and may be far from a real surface's. So may the line-up, where the crystals hardly bond.", "The joined cell has rearranged, moving an atom of O in La₂Zr₂O₇ by 1.4 Å, and another search could end elsewhere."]}, "run_times": ["structure search with the learned potential PET-MAD and D3 (364 atoms): 1,258 s on 16 vCPUs (AMD EPYC).", "r²SCAN+rVV10 potentials and edges of a bulk crystal in our DFT code, 2 runs (12 to 22 atoms): 9 to 12 s each on 16 vCPUs (AMD EPYC, Intel Xeon).", "HSE06 band edges of a bulk crystal in our DFT code (22 atoms): 13 s on 60 vCPUs (AMD EPYC).", "HSE06 band edges of a bulk crystal in our DFT code (12 atoms): 14 s on 16 vCPUs (AMD EPYC).", "r²SCAN+rVV10 relaxation of a slab in our DFT code, 2 runs (364 atoms): 1,864 to 3,651 s each on 60 vCPUs (Intel Xeon).", "r²SCAN+rVV10 single point of a slab in our DFT code (364 atoms): 426 s on 60 vCPUs (AMD EPYC).", "r²SCAN+rVV10 relaxation of a slab in our DFT code, 2 runs (144 to 220 atoms): 281 to 373 s each on 16 vCPUs (AMD EPYC, Intel Xeon).", "r²SCAN+rVV10 single point of a slab in our DFT code, 2 runs (144 to 220 atoms): 158 to 163 s each on 16 vCPUs (AMD EPYC, Intel Xeon).", "r²SCAN+rVV10 relaxation of a slab in our DFT code, with no result as it stopped with an error, 4 runs: 532 to 687 s each on 16 vCPUs (AMD EPYC, Intel Xeon).", "r²SCAN+rVV10 single point of a slab in our DFT code, with no result as it stopped with an error, 2 runs: 997 to 1,016 s each on 16 vCPUs (Intel Xeon)."]}